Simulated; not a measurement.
{"material": "P-6m2 MoP(10-11) on I-42d MgSiAs₂(001)", "family": "metals on semiconductors and insulators", "design": {"substrate": "MgSiAs2", "film": "MoP", "fit": 1}, "method": "One abrupt interface between two stoichiometric slabs in vacuum, at 0 K, with the film strained to the substrate. Indices are on the axes of each space group's standard setting. Each crystal was relaxed beforehand in r²SCAN+rVV10 in VASP. The learned potential PET-MAD ranked its faces and endings, and with D3 chose the arrangement, and but for magnetic metals and some other magnets set the film's thinning and inner displacements and each slab's far face, which DFT holds as they are. r²SCAN+rVV10 in our DFT code (PAW, 480 eV, dipole correction) relaxed up to 6 Å on each side of the interface, and the same atoms of each slab alone, for up to three pairs of endings. The values are those of the pair with the highest work of separation less the cost of its two cuts, which is the potential's less what the bare slabs gain in DFT. Band edges are those of the unstrained bulk crystals in HSE06, plus any spin–orbit shift from r²SCAN in VASP, lined up by the atoms' potentials in each slab's middle, and followed to the interface along any field there.", "check_against_measurements": {"summary": "The barriers were compared with published measurements on 249 pairs, whatever face was measured and with a pair's two barriers related by its measured gap, and were 0.45 eV off for electrons and 0.53 for holes (root mean square), with the largest misses on wide gaps. Their differences between two substrates under one metal beat predicting none, though for electrons only narrowly without the gaps of over 5 eV, but those between two metals on one substrate didn't: they were 0.44 eV off against 0.38, though 70% of those measured at 0.2 eV or more had the right sign. The works were compared with those of 62 pairs, mostly from liquid drops on ceramics or glass and then raised by 28% (the median by which the solid metals' calculated surface energies exceed their liquids' measured surface tensions), and were 0.76 J/m² too high on average, most of all on nitrides, SiC and diamond, and their differences were worse than predicting none (1.04 against 0.54 J/m²). The dipole is unchecked. Where two metals' barriers were calculated to differ by 0.65 eV or more, the measured difference was typically a third of that, so a ranking of metals is the calculation's, and may not hold in real contacts. The 25 electron barriers that were calculated at 0.6 eV or less, with 1.5 eV or more for holes, were 0.5 eV too low on average. About a fifth of the library was added after this comparison: most of its magnets, ordered alloys and semimetals, every crystal of over 24 atoms, and those with Pr, Nd or a noble gas. Eleven electron barriers with those metals, seven of them Cr's, were then 0.77 eV off, or 0.43 without Cr on BN, which was 2.2 eV too low. Three more were stopped unfinished.", "properties": {"electron barrier": {"bar": "missed, with an error in a change of substrate of 0.63 eV, against a bar of 0.40 and 1.31 for predicting no change", "least_change_taken_as_resolved": "0.65 eV"}, "hole barrier": {"bar": "missed, with an error in a change of substrate of 0.80 eV, against a bar of 0.40 and 1.71 for predicting no change", "least_change_taken_as_resolved": "0.8 eV"}}, "failed": {"a barrier's change between two metals on one substrate": "an error of 0.44 eV, against a bar of 0.40 and 0.38 for predicting no change", "work of separation": "an error in a change of 1.04 J/m², against a bar of 0.45 and 0.54 for predicting no change"}}, "known_limit": "Against measurements of liquid metals on crystals with a gap, this method's works of separation did worse than predicting no change. They are those of ideal, clean faces, and can be many times the measured ones, above all on diamond, SiC and nitrides. Our DFT code often warns that a k-mesh, which is shifted off Γ, lacks the crystal's symmetry. For 107 bulk crystals with that warning, the HSE06 gaps were within 0.1 eV of VASP's. Its effect on the slabs is untested.", "warnings": ["Nothing tests how far the two crystals would react in time, or whether this interface could be grown. Other faces, endings or oxygen contents can give very different values."], "caution": "Some of these results are doubtful; see the notes after them.", "substrate": {"formula": "MgSiAs2", "space_group": "I-42d", "lattice_lengths_A": [5.901, 5.901, 10.67], "face": "(001)", "cells_in_the_ending": 1, "outer_planes_before_relaxing": "As, MgSi at 1.3 Å, As₂ at 2.7 Å (the cut goes through a plane of As₂, and leaves it partly filled, with As)", "on_the_relaxed_bare_face": "each element's outermost atom lies at a depth of 0.0 Å for As, 1.3 Å for Mg and 1.6 Å for Si", "hse06_gap_eV": 1.76, "r2scan_rvv10_gap_without_spin_orbit_coupling_eV": 1.47, "spin_orbit_coupling_included": true, "bare_ionisation_energy_eV": 5.83, "bare_electron_affinity_eV": 4.07}, "film": {"formula": "MoP", "space_group": "P-6m2", "lattice_lengths_A": [3.229, 3.229, 3.18], "face": "(10-11)", "cells_in_the_ending": 1, "outer_planes_before_relaxing": "Mo, P at 0.4 Å, Mo at 2.1 Å, P at 2.5 Å", "on_the_relaxed_bare_face": "each element's outermost atom lies at a depth of 0.0 Å for Mo and 0.1 Å for P", "note": "The lattice lengths are the unstrained crystal's, and the bare levels the strained film's.", "bare_work_function_eV": 4.22}, "fit": "10 cells of MoP(10-11) on 4 of MgSiAs₂(001), with [10-1-2] along [110], in 139.3 Å² and 264 atoms; the film is strained by +3.4% and −1.5% in the plane and −0.3% along its normal", "values": {"electron_barrier_eV": 1.04, "hole_barrier_eV": 0.72, "work_of_separation_J_per_m2": 2.35, "shortest_distance_across_A": 2.44, "interface_dipole_eV": -0.89}, "standard_errors": {}, "definitions": {"electron_barrier_eV": "The substrate's conduction edge less the Fermi level.", "hole_barrier_eV": "The Fermi level less the substrate's valence edge.", "work_of_separation_J_per_m2": "The energy to part the interface into two relaxed slabs, with the film still strained.", "shortest_distance_across_A": "The shortest distance between an atom of the substrate and one of the film.", "interface_dipole_eV": "How far joining raises the film's levels against the substrate's, from where a common vacuum level puts them."}, "search": ["the learned potential PET-MAD, with D3's dispersion, relaxed 32 placings, and has a work of separation of 2.35 J/m² for this one", "MgSiAs₂ ends, before relaxing and in one cell of its face, in As, MgSi at 1.3 Å, As₂ at 2.7 Å (the cut goes through a plane of As₂, and leaves it partly filled, with As)", "MoP ends, before relaxing and in one cell of its face, in Mo, P at 0.4 Å, Mo at 2.1 Å, P at 2.5 Å"], "other_endings": [], "bonding": "shortest distance across 2.44 Å (Mo–As, the film's atom first); contacts within 1.17 times their covalent radii and 0.7 Å of both atoms' shortest: Mo–As 6.5 per nm² at 2.44–3.05 Å, Mo–Si 2.9 per nm² at 2.54–2.57 Å, P–Mg 4.3 per nm² at 2.64–2.80 Å, Mo–Mg 5.7 per nm² at 2.81–3.18 Å", "structure": {"cell_A": [[5.901, 5.901, 0.0], [-11.802, 11.802, 0.0], [0.0, 0.0, 50.4]], "symbols": "As Mg Si As As Mg Si As As Mg Si As As Mg Si As As Mg Si As As Mg Si As As Mg Si As As Mg Si As As Mg Si As As Mg Si As As Mg Si As As Mg Si As As Mg Si As As Mg Si As As Mg Si As As Mg Si As As Mg Si As As Mg Si As As Mg Si As As Mg Si As As Mg Si As As Mg Si As As Mg Si As As Mg Si As As Mg Si As As Mg Si As As Mg Si As As Mg Si As As Mg Si As As Mg Si As As Mg Si As As Mg Si As As Mg Si As As Mg Si As As Mg Si As As Mg Si As P Mo P Mo P Mo P Mo P Mo P Mo P Mo P Mo P Mo P Mo P Mo P Mo P Mo P Mo P Mo P Mo P Mo P Mo P Mo P Mo P Mo P Mo P Mo P Mo P Mo P Mo P Mo P Mo P Mo P Mo P Mo P Mo P Mo P Mo P Mo P Mo P Mo P Mo P Mo P Mo P Mo P Mo P Mo P Mo P Mo P Mo P Mo P Mo P Mo P Mo P Mo P Mo P Mo P Mo P Mo P Mo P Mo P Mo P Mo P Mo", "substrate_atoms": 144, "positions_from_the_learned_potential_A": [[-4.75, 9.58, 7.29], [-5.56, 5.65, 8.71], [-3.43, 9.2, 8.99], [-4.2, 7.34, 10.15], [-1.7, 10.4, 10.05], [-5.96, 8.84, 11.4], [-2.93, 5.9, 11.52], [-1.48, 7.18, 12.84], [-4.45, 10.51, 12.78], [-2.95, 8.85, 14.14], [-5.9, 5.9, 14.14], [-1.26, 10.33, 15.47], [-4.64, 7.38, 15.47], [-2.95, 5.9, 16.8], [-5.9, 8.85, 16.8], [-4.43, 10.11, 18.14], [-1.48, 7.59, 18.14], [-5.9, 5.9, 19.47], [-2.95, 8.85, 19.47], [-4.21, 7.38, 20.81], [-1.69, 10.33, 20.81], [-5.9, 8.85, 22.14], [-2.95, 5.9, 22.14], [-1.48, 7.16, 23.47], [-4.43, 10.54, 23.47], [-2.95, 8.85, 24.81], [-5.9, 5.9, 24.81], [-1.37, 10.36, 26.1], [-4.6, 7.38, 26.15], [-3.0, 5.82, 27.43], [-5.86, 8.74, 27.61], [-4.32, 9.68, 29.4], [-1.1, 7.17, 28.48], [-5.3, 6.92, 30.48], [-2.4, 8.26, 30.06], [-0.5, 9.74, 30.58], [-4.75, 15.48, 7.29], [-5.56, 11.55, 8.71], [-3.43, 15.1, 8.99], [-4.2, 13.25, 10.15], [-7.6, 10.4, 10.05], [-5.96, 14.74, 11.4], [-2.93, 11.81, 11.52], [-1.48, 13.08, 12.84], [-10.35, 10.51, 12.78], [-8.85, 8.85, 14.14], [-5.9, 11.8, 14.14], [-7.16, 10.33, 15.47], [-4.64, 13.28, 15.47], [-2.95, 11.8, 16.8], [-5.9, 14.75, 16.8], [-4.43, 16.01, 18.14], [-7.38, 7.59, 18.14], [-5.9, 11.8, 19.47], [-8.85, 8.85, 19.47], [-4.21, 13.28, 20.81], [-7.59, 10.33, 20.81], [-5.9, 14.75, 22.14], [-2.95, 11.8, 22.14], [-1.48, 13.06, 23.47], [-10.33, 10.54, 23.47], [-8.85, 8.85, 24.81], [-5.9, 11.8, 24.81], [-7.07, 10.25, 26.17], [-4.62, 13.23, 26.22], [-3.15, 11.59, 27.71], [-5.92, 14.79, 27.48], [-4.32, 15.94, 28.82], [-1.4, 13.19, 28.78], [-5.65, 13.67, 30.58], [-2.83, 14.51, 30.12], [-7.12, 10.34, 30.52], [1.15, 3.68, 7.29], [-11.46, 11.55, 8.71], [2.47, 3.3, 8.99], [-10.1, 13.25, 10.15], [4.2, 4.5, 10.05], [-0.06, 2.93, 11.4], [-8.83, 11.81, 11.52], [-7.38, 13.08, 12.84], [1.45, 4.61, 12.78], [2.95, 2.95, 14.14], [0.0, 0.0, 14.14], [-7.16, 16.23, 15.47], [1.26, 1.48, 15.47], [-8.85, 11.8, 16.8], [0.0, 2.95, 16.8], [1.48, 4.21, 18.14], [-7.38, 13.49, 18.14], [0.0, 0.0, 19.47], [2.95, 2.95, 19.47], [-10.11, 13.28, 20.81], [4.21, 4.43, 20.81], [0.0, 2.95, 22.14], [-8.85, 11.8, 22.14], [-7.38, 13.06, 23.47], [1.48, 4.64, 23.47], [2.95, 2.95, 24.81], [0.0, 0.0, 24.81], [-7.15, 16.23, 26.11], [1.22, 1.49, 26.22], [-8.79, 11.73, 27.41], [-0.07, 3.08, 27.49], [1.51, 4.34, 28.64], [-7.44, 13.49, 28.78], [-11.23, 12.3, 30.05], [2.74, 2.96, 30.07], [4.26, 4.78, 30.58], [1.15, 9.58, 7.29], [0.34, 5.65, 8.71], [2.47, 9.2, 8.99], [1.7, 7.34, 10.15], [-1.7, 4.5, 10.05], [-0.06, 8.84, 11.4], [2.97, 5.9, 11.52], [4.43, 7.18, 12.84], [-4.45, 4.61, 12.78], [-2.95, 2.95, 14.14], [0.0, 5.9, 14.14], [-1.26, 4.43, 15.47], [1.26, 7.38, 15.47], [2.95, 5.9, 16.8], [0.0, 8.85, 16.8], [1.48, 10.11, 18.14], [-1.48, 1.69, 18.14], [0.0, 5.9, 19.47], [-2.95, 2.95, 19.47], [1.69, 7.38, 20.81], [-1.69, 4.43, 20.81], [0.0, 8.85, 22.14], [2.95, 5.9, 22.14], [4.43, 7.16, 23.47], [-4.43, 4.64, 23.47], [-2.95, 2.95, 24.81], [0.0, 5.9, 24.81], [-1.3, 4.41, 26.05], [1.33, 7.37, 26.04], [3.1, 6.0, 27.47], [-0.06, 8.81, 27.22], [1.16, 10.13, 28.7], [-1.5, 1.85, 28.94], [0.75, 6.28, 30.31], [2.68, 9.03, 30.18], [-2.03, 5.22, 30.52], [-4.43, 10.24, 43.11], [-2.72, 11.95, 42.6], [-1.98, 10.32, 40.99], [-4.43, 10.24, 40.61], [-3.67, 8.63, 38.9], [-1.97, 10.33, 38.53], [-3.58, 11.09, 36.79], [-3.65, 8.66, 36.43], [-1.13, 11.18, 34.75], [-3.56, 11.14, 34.33], [-2.85, 9.51, 32.48], [-2.88, 7.01, 32.24], [-2.66, 14.37, 43.11], [-6.85, 10.18, 42.6], [-6.11, 8.55, 40.99], [-2.66, 14.37, 40.61], [-1.9, 12.76, 38.9], [-6.1, 8.56, 38.53], [-7.7, 9.32, 36.79], [-1.88, 12.79, 36.46], [-5.25, 9.43, 34.65], [-7.68, 9.36, 34.35], [-6.98, 7.74, 32.45], [-1.16, 11.25, 32.42], [-6.79, 12.6, 43.11], [-5.08, 14.31, 42.6], [-4.34, 12.68, 40.99], [-6.79, 12.6, 40.61], [-6.03, 10.99, 38.9], [-4.33, 12.69, 38.53], [-5.93, 13.45, 36.81], [-6.0, 11.01, 36.45], [-3.47, 13.57, 34.76], [-5.91, 13.48, 34.38], [-5.18, 11.89, 32.48], [-5.3, 9.47, 32.18], [-5.02, 16.73, 43.11], [-9.21, 12.54, 42.6], [-8.47, 10.91, 40.99], [-5.02, 16.73, 40.61], [-4.26, 15.12, 38.9], [-8.46, 10.92, 38.53], [-10.07, 11.68, 36.81], [-4.23, 15.16, 36.47], [-7.61, 11.77, 34.77], [-10.05, 11.72, 34.39], [-9.36, 10.11, 32.57], [-3.5, 13.59, 32.39], [2.65, 3.16, 43.11], [4.36, 4.87, 42.6], [-6.7, 15.04, 40.99], [2.65, 3.15, 40.61], [-8.39, 13.35, 38.9], [-6.69, 15.05, 38.53], [3.5, 4.01, 36.8], [-8.37, 13.38, 36.47], [-5.86, 15.91, 34.76], [3.53, 4.03, 34.37], [-7.56, 14.19, 32.56], [-7.66, 11.79, 32.43], [4.42, 7.29, 43.11], [0.23, 3.1, 42.6], [0.97, 1.47, 40.99], [4.42, 7.29, 40.61], [5.18, 5.68, 38.9], [0.98, 1.48, 38.53], [-0.63, 2.24, 36.82], [5.2, 5.71, 36.47], [1.84, 2.35, 34.75], [-0.6, 2.25, 34.39], [0.12, 0.65, 32.57], [-5.9, 15.92, 32.41], [0.29, 5.52, 43.11], [2.0, 7.23, 42.6], [2.74, 5.6, 40.99], [0.29, 5.51, 40.61], [1.05, 3.91, 38.9], [2.75, 5.61, 38.53], [1.14, 6.37, 36.8], [1.07, 3.94, 36.47], [3.6, 6.44, 34.75], [1.17, 6.37, 34.37], [1.84, 4.71, 32.47], [1.84, 2.28, 32.37], [2.06, 9.65, 43.11], [-2.13, 5.46, 42.6], [-1.39, 3.83, 40.99], [2.06, 9.65, 40.61], [2.82, 8.04, 38.9], [-1.38, 3.84, 38.53], [-3.0, 4.59, 36.8], [2.84, 8.07, 36.46], [-0.55, 4.69, 34.78], [-2.99, 4.59, 34.36], [-2.22, 2.93, 32.61], [3.55, 6.4, 32.39], [-2.07, 7.88, 43.11], [-0.36, 9.59, 42.6], [0.38, 7.96, 40.99], [-2.07, 7.88, 40.61], [-1.31, 6.27, 38.9], [0.39, 7.97, 38.53], [-1.23, 8.73, 36.79], [-1.31, 6.3, 36.45], [1.22, 8.8, 34.72], [-1.22, 8.74, 34.34], [-0.45, 7.08, 32.58], [-0.55, 4.64, 32.44], [-0.3, 12.01, 43.11], [-4.49, 7.82, 42.6], [-3.75, 6.19, 40.99], [-0.3, 12.01, 40.61], [0.46, 10.4, 38.9], [-3.74, 6.2, 38.53], [-5.34, 6.96, 36.78], [0.47, 10.42, 36.44], [-2.91, 7.05, 34.7], [-5.33, 7.0, 34.34], [-4.61, 5.35, 32.55], [1.24, 8.76, 32.3]], "relaxed_positions_A": [[-4.75, 9.58, 7.29], [-5.56, 5.65, 8.71], [-3.43, 9.2, 8.99], [-4.2, 7.34, 10.15], [-1.7, 10.4, 10.05], [-5.96, 8.84, 11.4], [-2.93, 5.9, 11.52], [-1.48, 7.18, 12.84], [-4.45, 10.51, 12.78], [-2.95, 8.85, 14.14], [-5.9, 5.9, 14.14], [-1.26, 10.33, 15.47], [-4.64, 7.38, 15.47], [-2.95, 5.9, 16.8], [-5.9, 8.85, 16.8], [-4.43, 10.11, 18.14], [-1.48, 7.59, 18.14], [-5.9, 5.9, 19.47], [-2.95, 8.85, 19.47], [-4.21, 7.38, 20.81], [-1.69, 10.33, 20.81], [-5.9, 8.85, 22.14], [-2.95, 5.9, 22.14], [-1.48, 7.16, 23.47], [-4.43, 10.54, 23.47], [-2.95, 8.85, 24.81], [-5.9, 5.9, 24.81], [-1.37, 10.35, 26.11], [-4.61, 7.38, 26.15], [-3.03, 5.79, 27.39], [-5.85, 8.77, 27.62], [-4.34, 9.75, 29.4], [-1.19, 7.13, 28.53], [-5.33, 6.97, 30.54], [-2.45, 8.29, 30.11], [-0.52, 9.78, 30.58], [-4.75, 15.48, 7.29], [-5.56, 11.55, 8.71], [-3.43, 15.1, 8.99], [-4.2, 13.25, 10.15], [-7.6, 10.4, 10.05], [-5.96, 14.74, 11.4], [-2.93, 11.81, 11.52], [-1.48, 13.08, 12.84], [-10.35, 10.51, 12.78], [-8.85, 8.85, 14.14], [-5.9, 11.8, 14.14], [-7.16, 10.33, 15.47], [-4.64, 13.28, 15.47], [-2.95, 11.8, 16.8], [-5.9, 14.75, 16.8], [-4.43, 16.01, 18.14], [-7.38, 7.59, 18.14], [-5.9, 11.8, 19.47], [-8.85, 8.85, 19.47], [-4.21, 13.28, 20.81], [-7.59, 10.33, 20.81], [-5.9, 14.75, 22.14], [-2.95, 11.8, 22.14], [-1.48, 13.06, 23.47], [-10.33, 10.54, 23.47], [-8.85, 8.85, 24.81], [-5.9, 11.8, 24.81], [-7.07, 10.25, 26.17], [-4.6, 13.23, 26.22], [-3.12, 11.59, 27.73], [-5.9, 14.79, 27.48], [-4.31, 15.94, 28.85], [-1.38, 13.2, 28.77], [-5.65, 13.59, 30.61], [-2.8, 14.5, 30.15], [-7.1, 10.37, 30.57], [1.15, 3.68, 7.29], [-11.46, 11.55, 8.71], [2.47, 3.3, 8.99], [-10.1, 13.25, 10.15], [4.2, 4.5, 10.05], [-0.06, 2.93, 11.4], [-8.83, 11.81, 11.52], [-7.38, 13.08, 12.84], [1.45, 4.61, 12.78], [2.95, 2.95, 14.14], [0.0, 0.0, 14.14], [-7.16, 16.23, 15.47], [1.26, 1.48, 15.47], [-8.85, 11.8, 16.8], [0.0, 2.95, 16.8], [1.48, 4.21, 18.14], [-7.38, 13.49, 18.14], [0.0, 0.0, 19.47], [2.95, 2.95, 19.47], [-10.11, 13.28, 20.81], [4.21, 4.43, 20.81], [0.0, 2.95, 22.14], [-8.85, 11.8, 22.14], [-7.38, 13.06, 23.47], [1.48, 4.64, 23.47], [2.95, 2.95, 24.81], [0.0, 0.0, 24.81], [-7.14, 16.23, 26.11], [1.24, 1.48, 26.23], [-8.77, 11.73, 27.44], [-0.07, 3.05, 27.49], [1.48, 4.35, 28.66], [-7.43, 13.53, 28.78], [-11.16, 12.36, 30.11], [2.76, 2.99, 30.08], [4.28, 4.82, 30.67], [1.15, 9.58, 7.29], [0.34, 5.65, 8.71], [2.47, 9.2, 8.99], [1.7, 7.34, 10.15], [-1.7, 4.5, 10.05], [-0.06, 8.84, 11.4], [2.97, 5.9, 11.52], [4.43, 7.18, 12.84], [-4.45, 4.61, 12.78], [-2.95, 2.95, 14.14], [0.0, 5.9, 14.14], [-1.26, 4.43, 15.47], [1.26, 7.38, 15.47], [2.95, 5.9, 16.8], [0.0, 8.85, 16.8], [1.48, 10.11, 18.14], [-1.48, 1.69, 18.14], [0.0, 5.9, 19.47], [-2.95, 2.95, 19.47], [1.69, 7.38, 20.81], [-1.69, 4.43, 20.81], [0.0, 8.85, 22.14], [2.95, 5.9, 22.14], [4.43, 7.16, 23.47], [-4.43, 4.64, 23.47], [-2.95, 2.95, 24.81], [0.0, 5.9, 24.81], [-1.29, 4.4, 26.05], [1.33, 7.35, 26.05], [3.09, 5.97, 27.46], [-0.09, 8.74, 27.23], [1.16, 10.09, 28.69], [-1.51, 1.83, 28.94], [0.77, 6.32, 30.33], [2.67, 9.01, 30.17], [-2.01, 5.2, 30.61], [-4.46, 10.23, 43.17], [-2.74, 11.94, 42.65], [-2.01, 10.31, 41.05], [-4.45, 10.23, 40.67], [-3.7, 8.63, 38.95], [-2.0, 10.32, 38.59], [-3.59, 11.09, 36.86], [-3.67, 8.66, 36.49], [-1.14, 11.19, 34.81], [-3.57, 11.13, 34.41], [-2.86, 9.53, 32.6], [-2.91, 7.05, 32.29], [-2.69, 14.36, 43.17], [-6.87, 10.17, 42.65], [-6.14, 8.54, 41.05], [-2.68, 14.36, 40.67], [-1.93, 12.76, 38.95], [-6.13, 8.55, 38.59], [-7.72, 9.32, 36.86], [-1.89, 12.79, 36.52], [-5.27, 9.44, 34.74], [-7.69, 9.36, 34.41], [-6.97, 7.74, 32.49], [-1.18, 11.26, 32.45], [-6.82, 12.59, 43.17], [-5.1, 14.3, 42.65], [-4.37, 12.67, 41.05], [-6.81, 12.59, 40.67], [-6.06, 10.99, 38.95], [-4.36, 12.68, 38.59], [-5.95, 13.45, 36.86], [-6.01, 11.01, 36.51], [-3.48, 13.57, 34.82], [-5.91, 13.48, 34.43], [-5.19, 11.89, 32.6], [-5.29, 9.45, 32.28], [-5.05, 16.72, 43.17], [-9.24, 12.53, 42.65], [-8.5, 10.9, 41.05], [-5.04, 16.72, 40.67], [-4.29, 15.12, 38.95], [-8.49, 10.91, 38.59], [-10.09, 11.68, 36.88], [-4.25, 15.15, 36.52], [-7.62, 11.77, 34.85], [-10.06, 11.7, 34.45], [-9.36, 10.09, 32.64], [-3.49, 13.59, 32.42], [2.62, 3.15, 43.17], [4.34, 4.86, 42.65], [-6.73, 15.03, 41.05], [2.63, 3.15, 40.67], [-8.42, 13.35, 38.95], [-6.72, 15.04, 38.59], [3.49, 4.01, 36.86], [-8.39, 13.38, 36.53], [-5.87, 15.9, 34.83], [3.52, 4.04, 34.42], [-7.54, 14.18, 32.58], [-7.67, 11.79, 32.48], [4.39, 7.28, 43.17], [0.21, 3.09, 42.65], [0.94, 1.46, 41.05], [4.4, 7.28, 40.67], [5.15, 5.68, 38.95], [0.95, 1.47, 38.59], [-0.65, 2.23, 36.88], [5.18, 5.7, 36.52], [1.84, 2.35, 34.81], [-0.61, 2.25, 34.45], [0.14, 0.66, 32.69], [-5.88, 15.91, 32.45], [0.26, 5.51, 43.17], [1.98, 7.22, 42.65], [2.71, 5.59, 41.05], [0.27, 5.51, 40.67], [1.02, 3.91, 38.95], [2.72, 5.6, 38.59], [1.12, 6.37, 36.85], [1.06, 3.93, 36.53], [3.58, 6.44, 34.82], [1.16, 6.38, 34.41], [1.86, 4.73, 32.52], [1.86, 2.31, 32.38], [2.03, 9.64, 43.17], [-2.15, 5.45, 42.65], [-1.42, 3.82, 41.05], [2.04, 9.64, 40.67], [2.79, 8.04, 38.95], [-1.41, 3.83, 38.59], [-3.02, 4.59, 36.86], [2.82, 8.07, 36.51], [-0.55, 4.69, 34.85], [-2.98, 4.59, 34.41], [-2.22, 2.95, 32.68], [3.55, 6.44, 32.45], [-2.1, 7.87, 43.17], [-0.38, 9.58, 42.65], [0.35, 7.95, 41.05], [-2.09, 7.87, 40.67], [-1.34, 6.27, 38.95], [0.36, 7.96, 38.59], [-1.25, 8.73, 36.84], [-1.33, 6.3, 36.51], [1.2, 8.81, 34.77], [-1.24, 8.75, 34.39], [-0.46, 7.1, 32.62], [-0.53, 4.64, 32.48], [-0.33, 12.0, 43.17], [-4.51, 7.81, 42.65], [-3.78, 6.18, 41.05], [-0.32, 12.0, 40.67], [0.43, 10.4, 38.95], [-3.77, 6.19, 38.59], [-5.36, 6.96, 36.83], [0.46, 10.42, 36.5], [-2.92, 7.05, 34.76], [-5.34, 7.02, 34.37], [-4.62, 5.37, 32.6], [1.26, 8.76, 32.31]], "largest_force_eV_per_A": 0.049}, "notes_on_the_results": {"warnings": ["MgSiAs₂'s bare levels, and so the dipole, are those of its partly filled plane, and may be far from a real surface's. So may the line-up, where the crystals hardly bond.", "The joined cell has rearranged, moving an atom of Mg in MgSiAs₂ by 1.9 Å, and another search could end elsewhere.", "The crystals have begun to react or mix, and the values include that. These atoms have lost at least half of their shortest bonds to their own crystal, and are bonded to the other: 2 As of MgSiAs₂ (from Mg to Mo)."]}, "run_times": ["structure search with the learned potential PET-MAD and D3 (264 atoms): 501 s on 16 vCPUs (AMD EPYC).", "r²SCAN+rVV10 potentials and edges of a bulk crystal in our DFT code (8 atoms): 14 s on 16 vCPUs (Intel Xeon).", "HSE06 band edges of a bulk crystal in our DFT code (8 atoms): 16 s on 16 vCPUs (AMD EPYC).", "r²SCAN+rVV10 relaxation of a slab in our DFT code, 3 runs (120 to 264 atoms): 181 to 1,664 s each on 16 vCPUs (Intel Xeon).", "r²SCAN+rVV10 single point of a slab in our DFT code (264 atoms): 441 s on 60 vCPUs (Intel Xeon).", "r²SCAN+rVV10 single point of a slab in our DFT code, 2 runs (120 to 144 atoms): 68 to 220 s each on 16 vCPUs (Intel Xeon)."]}